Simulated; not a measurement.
{"series": "Ordered monolayers: R = octadecyl; bare tetragonal SrTiO₃(001), SrO-ended; 4.95 molecules per nm²", "what_changes": "the head", "about": "These values are gathered from the members' own records, and the series may have further members that aren't given here. A pair of members is compared in the methods that have both. The methods disagree on it if two put it in opposite orders, each by more than any stated margin, and it's otherwise too close to tell if one is within that margin. Signs are counted likewise. A percentage is null where the mean size is within the margin. Agreement between methods doesn't show that they're right.", "quantities": [{"quantity": "the energy of the equation, per molecule, in eV", "methods_and_checks": ["Plane-wave PAW DFT in VASP 6.6.1, at 0 K with no vibrations. rev-vdW-DF2 relaxed the structures, and r²SCAN+rVV10, optB88-vdW and BEEF-vdW are single points on those. This slab is thin: with four more planes, one layer's change of work function grew by 0.29 eV (12%), and the energy moved by at most 0.05 eV (4%). These calculations missed our marks against measured monolayers, as their changes of work function are off by 69 to 87%, mostly too negative, and their energies are unchecked. A second, harder search of 55 random layers found a packing over 0.1 eV lower for 3 of them, by up to 0.3 eV (16%). It moved their changes of work function, which depend strongly on the packing, by about 0.14 eV (12%) on average, and by up to 1.6 eV."], "members": [{"member": "R–COOH → RCOO* + H*", "rev-vdW-DF2": -3.43, "r²SCAN+rVV10": -3.63, "optB88-vdW": -4.21, "BEEF-vdW": -2.97}, {"member": "R–NH₂ → RNH₂*", "rev-vdW-DF2": -2.2, "r²SCAN+rVV10": -2.28, "optB88-vdW": -2.89, "BEEF-vdW": -1.64}, {"member": "R–OH → RO* + H*", "rev-vdW-DF2": -2.68, "r²SCAN+rVV10": -2.81, "optB88-vdW": -3.39, "BEEF-vdW": -2.2}, {"member": "R–PO(OH)₂ → RPO₃H* + H*", "rev-vdW-DF2": -4.17, "r²SCAN+rVV10": -4.43, "optB88-vdW": -4.98, "BEEF-vdW": -3.46}, {"member": "R–SH → RS* + H*", "note": "Protons moved as it relaxed. In each cell the molecules have given 2 to the face, where by the equation they give 3. The values are of the relaxed structure.", "rev-vdW-DF2": -2.59, "r²SCAN+rVV10": -2.73, "optB88-vdW": -3.28, "BEEF-vdW": -2.13}, {"member": "R–SO₃H → RSO₃* + H*", "rev-vdW-DF2": -3.94, "r²SCAN+rVV10": -4.21, "optB88-vdW": -4.76, "BEEF-vdW": -3.35}], "agreement": {"margin": 0.1, "all methods": {"on_each_member's_sign": {"agree": 6, "disagree": 0}, "on_each_pair's_order": {"agree": 14, "disagree": 0, "too_close_to_tell": 1}}, "r²SCAN+rVV10 against rev-vdW-DF2": {"on_each_member's_sign": {"agree": 6, "disagree": 0}, "on_each_pair's_order": {"agree": 14, "disagree": 0, "too_close_to_tell": 1}, "mean_difference": -0.18, "mean_absolute_difference_as_percent_of_the_mean_size": 5.7, "mean_absolute_difference_in_changes_between_members_as_percent_of_their_mean_size": 9.6}, "optB88-vdW against rev-vdW-DF2": {"on_each_member's_sign": {"agree": 6, "disagree": 0}, "on_each_pair's_order": {"agree": 14, "disagree": 0, "too_close_to_tell": 1}, "mean_difference": -0.75, "mean_absolute_difference_as_percent_of_the_mean_size": 23.7, "mean_absolute_difference_in_changes_between_members_as_percent_of_their_mean_size": 7.4}, "BEEF-vdW against rev-vdW-DF2": {"on_each_member's_sign": {"agree": 6, "disagree": 0}, "on_each_pair's_order": {"agree": 14, "disagree": 0, "too_close_to_tell": 1}, "mean_difference": 0.543, "mean_absolute_difference_as_percent_of_the_mean_size": 17.1, "mean_absolute_difference_in_changes_between_members_as_percent_of_their_mean_size": 11.7}}}, {"quantity": "the change of work function, in eV", "methods_and_checks": ["Plane-wave PAW DFT in VASP 6.6.1, at 0 K with no vibrations. rev-vdW-DF2 relaxed the structures, and r²SCAN+rVV10, optB88-vdW and BEEF-vdW are single points on those. This slab is thin: with four more planes, one layer's change of work function grew by 0.29 eV (12%), and the energy moved by at most 0.05 eV (4%). These calculations missed our marks against measured monolayers, as their changes of work function are off by 69 to 87%, mostly too negative, and their energies are unchecked. A second, harder search of 55 random layers found a packing over 0.1 eV lower for 3 of them, by up to 0.3 eV (16%). It moved their changes of work function, which depend strongly on the packing, by about 0.14 eV (12%) on average, and by up to 1.6 eV."], "members": [{"member": "R–COOH → RCOO* + H*", "rev-vdW-DF2": 2.01, "r²SCAN+rVV10": 2.2, "optB88-vdW": 2.05, "BEEF-vdW": 2.18}, {"member": "R–NH₂ → RNH₂*", "rev-vdW-DF2": -0.53, "r²SCAN+rVV10": -0.45, "optB88-vdW": -0.52, "BEEF-vdW": -0.54}, {"member": "R–OH → RO* + H*", "rev-vdW-DF2": 1.78, "r²SCAN+rVV10": 2.01, "optB88-vdW": 1.82, "BEEF-vdW": 1.93}, {"member": "R–PO(OH)₂ → RPO₃H* + H*", "rev-vdW-DF2": 1.82, "r²SCAN+rVV10": 2.03, "optB88-vdW": 1.86, "BEEF-vdW": 1.99}, {"member": "R–SH → RS* + H*", "note": "Protons moved as it relaxed. In each cell the molecules have given 2 to the face, where by the equation they give 3. The values are of the relaxed structure.", "rev-vdW-DF2": 1.89, "r²SCAN+rVV10": 2.05, "optB88-vdW": 1.93, "BEEF-vdW": 2.01}, {"member": "R–SO₃H → RSO₃* + H*", "rev-vdW-DF2": 1.95, "r²SCAN+rVV10": 2.16, "optB88-vdW": 1.98, "BEEF-vdW": 2.12}], "agreement": {"margin": 0.3, "all methods": {"on_each_member's_sign": {"agree": 6, "disagree": 0}, "on_each_pair's_order": {"agree": 5, "disagree": 0, "too_close_to_tell": 10}}, "r²SCAN+rVV10 against rev-vdW-DF2": {"on_each_member's_sign": {"agree": 6, "disagree": 0}, "on_each_pair's_order": {"agree": 5, "disagree": 0, "too_close_to_tell": 10}, "mean_difference": 0.18, "mean_absolute_difference_as_percent_of_the_mean_size": 10.8, "mean_absolute_difference_in_changes_between_members_as_percent_of_their_mean_size": 6.9}, "optB88-vdW against rev-vdW-DF2": {"on_each_member's_sign": {"agree": 6, "disagree": 0}, "on_each_pair's_order": {"agree": 5, "disagree": 0, "too_close_to_tell": 10}, "mean_difference": 0.0333, "mean_absolute_difference_as_percent_of_the_mean_size": 2.0, "mean_absolute_difference_in_changes_between_members_as_percent_of_their_mean_size": 1.4}, "BEEF-vdW against rev-vdW-DF2": {"on_each_member's_sign": {"agree": 6, "disagree": 0}, "on_each_pair's_order": {"agree": 5, "disagree": 0, "too_close_to_tell": 10}, "mean_difference": 0.128, "mean_absolute_difference_as_percent_of_the_mean_size": 7.9, "mean_absolute_difference_in_changes_between_members_as_percent_of_their_mean_size": 8.1}}}]}